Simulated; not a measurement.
{"step": "Si(CH3)3(OH)* → Si(CH3)2(OH)* + CH3*", "face": "Ru(0001)", "method": "r²SCAN+rVV10 single points in two plane-wave PAW programs, our DFT code and VASP 6.6.1 (at 600 eV, mostly on its GW or hard potentials, with real-space projectors and from a rough start in RPBE), on a saddle and the minima on its two sides, as rev-vdW-DF2 made them from a learned potential's path. They share the slab of 64 atoms, the k-mesh and the smearing. Both values are without spin, so that they can be compared. rev-vdW-DF2 found no moment at the saddle, though r²SCAN may have a lower, magnetic state. The minima needn't be the lowest states of the reactants and products, and a star marks what is adsorbed. This tests the programs, and says nothing of the functional's own error.", "bonded": {"before": "O to 1 Ru", "top": "Si to 1 Ru; C to 1 Ru; O to 1 Ru", "after": "Si to 2 Ru; C to 3 Ru; H to 1 Ru (×2); O to 1 Ru"}, "top_above_the_minimum_before_it_eV": {"our DFT code": 0.755, "VASP": 0.764, "difference": "0.009 eV, 1.2% of their mean size"}, "top_above_the_minimum_after_it_eV": {"our DFT code": 1.195, "VASP": 1.205, "difference": "0.010 eV, 0.8% of their mean size"}, "run_times": ["r²SCAN+rVV10 single point on a slab in our DFT code, with a search for lower electronic states, 3 runs (79 atoms): 143 to 355 s each on 16 vCPUs (AMD EPYC, Intel Xeon)."]}